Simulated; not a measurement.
{"material": "Pm-3m Rb₃AuO(110) on F-43m Li₂AgSb(110)", "family": "junctions of semiconductors and insulators", "design": {"substrate": "Li2AgSb", "film": "Rb3AuO", "fit": 1}, "method": "One abrupt interface between two stoichiometric slabs in vacuum, at 0 K, with the film strained to the substrate. Indices are on the axes of each space group's standard setting. Each crystal was relaxed beforehand in r²SCAN+rVV10 in VASP. The learned potential PET-MAD ranked its faces and endings, and with D3 chose the arrangement, and but for magnetic metals and some other magnets set the film's thinning and inner displacements and each slab's far face, which DFT holds as they are. r²SCAN+rVV10 in our DFT code (PAW, 480 eV, dipole correction) relaxed up to 6 Å on each side of the interface, and the same atoms of each slab alone, for up to three pairs of endings. The values are those of the pair with the highest work of separation less the cost of its two cuts, which is the potential's less what the bare slabs gain in DFT. Band edges are those of the unstrained bulk crystals in HSE06, plus any spin–orbit shift from r²SCAN in VASP, lined up by the atoms' potentials in each slab's middle, and followed to the interface along any field there.", "check_against_measurements": {"summary": "The valence offsets were compared with published measurements on 103 pairs, whatever face was measured, and the conduction offsets on 40, many of them derived from measured gaps. They were 0.91 and 0.93 eV off (root mean square). Half of the valence offsets were within 0.38 eV, but 19 missed by over 1 eV, and the worst by 3.9 eV. Sorted afterwards, those with a face that is said to be made neutral by a partly filled plane, or with a warning of a field, did no better than predicting no change, and those with a gap of over 6 eV were about 1.2 eV off. The work and the dipole are unchecked. About a fifth of the library was added after this comparison: most of its magnets, ordered alloys and semimetals, every crystal of over 24 atoms, and those with Pr, Nd or a noble gas.", "properties": {"valence offset": {"bar": "missed, with a mean error in a change of 0.92 eV, against a bar of 0.35 and 1.76 for predicting no change", "least_change_taken_as_resolved": "0.95 eV"}, "conduction offset": {"bar": "missed, with a mean error in a change of 0.70 eV, against a bar of 0.35 and 1.42 for predicting no change", "least_change_taken_as_resolved": "0.95 eV"}}}, "known_limit": "Our DFT code often warns that a k-mesh, which is shifted off Γ, lacks the crystal's symmetry. For 107 bulk crystals with that warning, the HSE06 gaps were within 0.1 eV of VASP's. Its effect on the slabs is untested.", "warnings": ["Nothing tests how far the two crystals would react in time, or whether this interface could be grown. Other faces, endings or oxygen contents can give very different values."], "caution": "Some of these results are doubtful; see the notes after them.", "substrate": {"formula": "Li2AgSb", "space_group": "F-43m", "lattice_lengths_A": [6.583, 6.583, 6.583], "face": "(110)", "cells_in_the_ending": 1, "outer_planes_before_relaxing": "Li₂AgSb, Li₂AgSb at 2.3 Å", "on_the_relaxed_bare_face": "each element's outermost atom lies at a depth of 0.0 Å for Sb, 0.1 Å for Li and 0.5 Å for Ag", "hse06_gap_eV": 0.67, "r2scan_rvv10_gap_without_spin_orbit_coupling_eV": 0.7, "spin_orbit_coupling_included": true, "bare_ionisation_energy_eV": 3.8, "bare_electron_affinity_eV": 3.13}, "film": {"formula": "Rb3AuO", "space_group": "Pm-3m", "lattice_lengths_A": [5.462, 5.462, 5.462], "face": "(110)", "cells_in_the_ending": 1, "outer_planes_before_relaxing": "Rb, RbAuO at 1.9 Å (the cut goes through a plane of Rb₂, and leaves it partly filled, with Rb)", "on_the_relaxed_bare_face": "each element's outermost atom lies at a depth of 0.0 Å for Rb, 1.4 Å for O and 1.8 Å for Au", "note": "The lattice lengths are the unstrained crystal's, and the bare levels the strained film's.", "hse06_gap_eV": 0.97, "r2scan_rvv10_gap_without_spin_orbit_coupling_eV": 0.21, "spin_orbit_coupling_included": true, "bare_ionisation_energy_eV": 1.86, "bare_electron_affinity_eV": 0.89}, "fit": "3 cells of Rb₃AuO(110) on 4 of Li₂AgSb(110), with [1-11] along [1-10], in 122.6 Å² and 250 atoms; the film is strained by −1.6% and −1.6% in the plane and +1.4% along its normal", "values": {"valence_offset_eV": -0.08, "conduction_offset_eV": 0.23, "work_of_separation_J_per_m2": 0.25, "shortest_distance_across_A": 3.44, "interface_dipole_eV": -2.01, "alignment": "between types I and II, as the two valence edges are nearly level"}, "standard_errors": {}, "definitions": {"valence_offset_eV": "The film's valence edge less the substrate's.", "conduction_offset_eV": "The film's conduction edge less the substrate's.", "work_of_separation_J_per_m2": "The energy to part the interface into two relaxed slabs, with the film still strained.", "shortest_distance_across_A": "The shortest distance between an atom of the substrate and one of the film.", "interface_dipole_eV": "How far joining raises the film's levels against the substrate's, from where a common vacuum level puts them."}, "search": ["the learned potential PET-MAD, with D3's dispersion, relaxed 32 placings, and has a work of separation of 0.35 J/m² for this one", "Li₂AgSb ends, before relaxing and in one cell of its face, in Li₂AgSb, Li₂AgSb at 2.3 Å", "Rb₃AuO ends, before relaxing and in one cell of its face, in Rb, RbAuO at 1.9 Å (the cut goes through a plane of Rb₂, and leaves it partly filled, with Rb)"], "other_endings": [], "bonding": "shortest distance across 3.44 Å (Rb–Li, the film's atom first); contacts within 1.17 times their covalent radii and 0.7 Å of both atoms' shortest: Rb–Li 3.3 per nm² at 3.44–4.01 Å, Rb–Sb 3.3 per nm² at 3.63–3.97 Å, Rb–Ag 2.4 per nm² at 3.70–4.07 Å", "structure": {"cell_A": [[9.31, 0.0, 0.0], [0.0, 13.166, 0.0], [0.0, 0.0, 60.48]], "symbols": "Li Li Ag Sb Li Li Ag Sb Li Li Ag Sb Li Li Ag Sb Li Li Ag Sb Li Li Ag Sb Li Li Ag Sb Li Li Ag Sb Li Li Ag Sb Li Li Ag Sb Li Li Ag Sb Li Li Ag Sb Li Li Ag Sb Li Li Ag Sb Li Li Ag Sb Li Li Ag Sb Li Li Ag Sb Li Li Ag Sb Li Li Ag Sb Li Li Ag Sb Li Li Ag Sb Li Li Ag Sb Li Li Ag Sb Li Li Ag Sb Li Li Ag Sb Li Li Ag Sb Li Li Ag Sb Li Li Ag Sb Li Li Ag Sb Li Li Ag Sb Li Li Ag Sb Li Li Ag Sb Li Li Ag Sb Li Li Ag Sb Li Li Ag Sb Li Li Ag Sb Li Li Ag Sb Li Li Ag Sb Li Li Ag Sb Li Li Ag Sb Rb Rb Au O Rb Rb Rb Au O Rb Rb Rb Au O Rb Rb Rb Au O Rb Rb Rb Au O Rb Rb Rb Au O Rb Rb Rb Au O Rb Rb Rb Au O Rb Rb Rb Au O Rb Rb Rb Au O Rb Rb Rb Au O Rb Rb Rb Au O Rb Rb Rb Au O Rb Rb Rb Au O Rb Rb Rb Au O Rb Rb Rb Au O Rb Rb Rb Au O Rb Rb Rb Au O Rb", "substrate_atoms": 160, "positions_from_the_learned_potential_A": [[2.33, 3.53, 7.05], [0.0, 1.51, 7.28], [2.33, 12.94, 7.38], [0.0, 4.94, 6.95], [0.0, 13.04, 9.4], [2.33, 4.83, 9.54], [9.31, 3.37, 9.38], [2.33, 1.7, 9.37], [2.33, 3.29, 11.74], [0.0, 1.65, 11.74], [2.33, 0.0, 11.74], [0.0, 4.94, 11.74], [0.0, 6.58, 14.07], [2.33, 4.94, 14.07], [0.0, 3.29, 14.07], [2.33, 1.65, 14.07], [2.33, 3.29, 16.4], [0.0, 1.65, 16.4], [2.33, 0.0, 16.4], [0.0, 4.94, 16.4], [0.0, 0.0, 18.72], [2.33, 4.94, 18.72], [0.0, 3.29, 18.72], [2.33, 1.65, 18.72], [2.33, 3.29, 21.05], [0.0, 1.65, 21.05], [2.33, 0.0, 21.05], [0.0, 4.94, 21.05], [0.0, 0.0, 23.38], [2.33, 4.94, 23.38], [0.0, 3.29, 23.38], [2.33, 1.65, 23.38], [2.34, 3.11, 25.69], [9.3, 1.56, 25.57], [2.35, 0.11, 25.79], [0.02, 4.97, 25.73], [0.01, 0.21, 28.04], [2.34, 4.76, 27.64], [9.3, 3.09, 27.78], [2.33, 1.68, 28.24], [2.33, 10.11, 7.05], [0.0, 8.09, 7.28], [2.33, 6.36, 7.38], [0.0, 11.52, 6.95], [0.0, 6.46, 9.4], [2.33, 11.41, 9.54], [9.31, 9.95, 9.38], [2.33, 8.28, 9.37], [2.33, 9.87, 11.74], [0.0, 8.23, 11.74], [2.33, 6.58, 11.74], [0.0, 11.52, 11.74], [0.0, 13.17, 14.07], [2.33, 11.52, 14.07], [0.0, 9.87, 14.07], [2.33, 8.23, 14.07], [2.33, 9.87, 16.4], [0.0, 8.23, 16.4], [2.33, 6.58, 16.4], [0.0, 11.52, 16.4], [0.0, 6.58, 18.72], [2.33, 11.52, 18.72], [0.0, 9.87, 18.72], [2.33, 8.23, 18.72], [2.33, 9.87, 21.05], [0.0, 8.23, 21.05], [2.33, 6.58, 21.05], [0.0, 11.52, 21.05], [0.0, 6.58, 23.38], [2.33, 11.52, 23.38], [0.0, 9.87, 23.38], [2.33, 8.23, 23.38], [2.33, 9.73, 25.76], [9.28, 8.15, 25.5], [2.33, 6.77, 25.82], [0.01, 11.58, 25.75], [0.0, 6.79, 27.87], [2.31, 11.37, 27.9], [9.27, 9.64, 27.71], [2.28, 8.26, 28.33], [6.98, 3.53, 7.05], [4.66, 1.51, 7.28], [6.98, 12.94, 7.38], [4.66, 4.94, 6.95], [4.66, 13.04, 9.4], [6.98, 4.83, 9.54], [4.65, 3.37, 9.38], [6.98, 1.7, 9.37], [6.98, 3.29, 11.74], [4.65, 1.65, 11.74], [6.98, 0.0, 11.74], [4.65, 4.94, 11.74], [4.65, 6.58, 14.07], [6.98, 4.94, 14.07], [4.65, 3.29, 14.07], [6.98, 1.65, 14.07], [6.98, 3.29, 16.4], [4.65, 1.65, 16.4], [6.98, 0.0, 16.4], [4.65, 4.94, 16.4], [4.65, 0.0, 18.72], [6.98, 4.94, 18.72], [4.65, 3.29, 18.72], [6.98, 1.65, 18.72], [6.98, 3.29, 21.05], [4.65, 1.65, 21.05], [6.98, 0.0, 21.05], [4.65, 4.94, 21.05], [4.65, 0.0, 23.38], [6.98, 4.94, 23.38], [4.65, 3.29, 23.38], [6.98, 1.65, 23.38], [7.0, 3.19, 25.72], [4.69, 1.63, 25.5], [6.97, 0.1, 25.74], [4.64, 4.99, 25.74], [4.63, 0.22, 27.79], [6.98, 4.83, 27.84], [4.67, 3.1, 27.77], [6.99, 1.63, 28.19], [6.98, 10.11, 7.05], [4.66, 8.09, 7.28], [6.98, 6.36, 7.38], [4.66, 11.52, 6.95], [4.66, 6.46, 9.4], [6.98, 11.41, 9.54], [4.65, 9.95, 9.38], [6.98, 8.28, 9.37], [6.98, 9.87, 11.74], [4.65, 8.23, 11.74], [6.98, 6.58, 11.74], [4.65, 11.52, 11.74], [4.65, 13.17, 14.07], [6.98, 11.52, 14.07], [4.65, 9.87, 14.07], [6.98, 8.23, 14.07], [6.98, 9.87, 16.4], [4.65, 8.23, 16.4], [6.98, 6.58, 16.4], [4.65, 11.52, 16.4], [4.65, 6.58, 18.72], [6.98, 11.52, 18.72], [4.65, 9.87, 18.72], [6.98, 8.23, 18.72], [6.98, 9.87, 21.05], [4.65, 8.23, 21.05], [6.98, 6.58, 21.05], [4.65, 11.52, 21.05], [4.65, 6.58, 23.38], [6.98, 11.52, 23.38], [4.65, 9.87, 23.38], [6.98, 8.23, 23.38], [7.0, 9.76, 25.72], [4.72, 8.14, 25.55], [7.0, 6.64, 25.72], [4.65, 11.53, 25.74], [4.58, 6.78, 28.02], [6.97, 11.46, 27.78], [4.63, 9.63, 27.77], [6.95, 8.15, 28.15], [1.73, 11.76, 53.53], [7.3, 12.4, 52.27], [1.23, 1.53, 51.72], [0.04, 10.56, 52.1], [4.45, 0.51, 50.29], [1.27, 11.43, 49.83], [1.48, 1.7, 48.14], [7.69, 12.68, 48.14], [3.03, 12.68, 48.14], [1.48, 11.58, 46.19], [4.58, 0.61, 46.19], [7.69, 12.68, 44.23], [1.48, 1.7, 44.23], [9.24, 10.48, 44.23], [4.58, 0.61, 42.27], [1.48, 11.58, 42.27], [1.48, 1.7, 40.31], [7.69, 12.68, 40.31], [3.03, 12.68, 40.31], [1.48, 11.58, 38.35], [4.58, 0.61, 38.35], [7.69, 12.68, 36.4], [1.48, 1.7, 36.4], [9.24, 10.48, 36.4], [4.37, 0.43, 34.63], [1.37, 11.44, 34.16], [1.02, 1.4, 31.88], [7.47, 12.54, 32.79], [3.08, 12.67, 32.41], [4.84, 0.93, 31.16], [4.84, 7.37, 53.53], [1.1, 8.01, 52.27], [4.33, 10.31, 51.72], [3.15, 6.17, 52.1], [7.55, 9.29, 50.29], [4.37, 7.04, 49.83], [4.58, 10.48, 48.14], [1.48, 8.29, 48.14], [6.13, 8.29, 48.14], [4.58, 7.19, 46.19], [7.69, 9.38, 46.19], [1.48, 8.29, 44.23], [4.58, 10.48, 44.23], [3.03, 6.09, 44.23], [7.69, 9.38, 42.27], [4.58, 7.19, 42.27], [4.58, 10.48, 40.31], [1.48, 8.29, 40.31], [6.13, 8.29, 40.31], [4.58, 7.19, 38.35], [7.69, 9.38, 38.35], [1.48, 8.29, 36.4], [4.58, 10.48, 36.4], [3.03, 6.09, 36.4], [7.46, 9.28, 34.67], [4.47, 7.14, 34.22], [4.19, 10.13, 31.79], [1.31, 8.02, 32.87], [6.25, 8.4, 32.49], [8.14, 9.61, 31.2], [7.94, 2.98, 53.53], [4.2, 3.62, 52.27], [7.44, 5.92, 51.72], [6.25, 1.78, 52.1], [1.35, 4.9, 50.29], [7.47, 2.65, 49.83], [7.69, 6.09, 48.14], [4.58, 3.9, 48.14], [9.24, 3.9, 48.14], [7.69, 2.8, 46.19], [1.48, 5.0, 46.19], [4.58, 3.9, 44.23], [7.69, 6.09, 44.23], [6.13, 1.7, 44.23], [1.48, 5.0, 42.27], [7.69, 2.8, 42.27], [7.69, 6.09, 40.31], [4.58, 3.9, 40.31], [9.24, 3.9, 40.31], [7.69, 2.8, 38.35], [1.48, 5.0, 38.35], [4.58, 3.9, 36.4], [7.69, 6.09, 36.4], [6.13, 1.7, 36.4], [1.3, 4.85, 34.61], [7.56, 2.73, 34.18], [7.31, 5.9, 32.01], [4.36, 3.83, 32.84], [9.3, 3.97, 32.41], [1.76, 5.08, 30.98]], "relaxed_positions_A": [[2.33, 3.53, 7.05], [0.0, 1.51, 7.28], [2.33, 12.94, 7.38], [0.0, 4.94, 6.95], [0.0, 13.04, 9.4], [2.33, 4.83, 9.54], [9.31, 3.37, 9.38], [2.33, 1.7, 9.37], [2.33, 3.29, 11.74], [0.0, 1.65, 11.74], [2.33, 0.0, 11.74], [0.0, 4.94, 11.74], [0.0, 6.58, 14.07], [2.33, 4.94, 14.07], [0.0, 3.29, 14.07], [2.33, 1.65, 14.07], [2.33, 3.29, 16.4], [0.0, 1.65, 16.4], [2.33, 0.0, 16.4], [0.0, 4.94, 16.4], [0.0, 0.0, 18.72], [2.33, 4.94, 18.72], [0.0, 3.29, 18.72], [2.33, 1.65, 18.72], [2.33, 3.29, 21.05], [0.0, 1.65, 21.05], [2.33, 0.0, 21.05], [0.0, 4.94, 21.05], [0.0, 0.0, 23.38], [2.33, 4.94, 23.38], [0.0, 3.29, 23.38], [2.33, 1.65, 23.38], [2.33, 3.12, 25.7], [9.29, 1.53, 25.61], [2.35, 0.06, 25.79], [0.04, 4.97, 25.74], [0.01, 0.2, 28.09], [2.35, 4.76, 27.71], [9.3, 3.09, 27.78], [2.34, 1.68, 28.2], [2.33, 10.11, 7.05], [0.0, 8.09, 7.28], [2.33, 6.36, 7.38], [0.0, 11.52, 6.95], [0.0, 6.46, 9.4], [2.33, 11.41, 9.54], [9.31, 9.95, 9.38], [2.33, 8.28, 9.37], [2.33, 9.87, 11.74], [0.0, 8.23, 11.74], [2.33, 6.58, 11.74], [0.0, 11.52, 11.74], [0.0, 13.17, 14.07], [2.33, 11.52, 14.07], [0.0, 9.87, 14.07], [2.33, 8.23, 14.07], [2.33, 9.87, 16.4], [0.0, 8.23, 16.4], [2.33, 6.58, 16.4], [0.0, 11.52, 16.4], [0.0, 6.58, 18.72], [2.33, 11.52, 18.72], [0.0, 9.87, 18.72], [2.33, 8.23, 18.72], [2.33, 9.87, 21.05], [0.0, 8.23, 21.05], [2.33, 6.58, 21.05], [0.0, 11.52, 21.05], [0.0, 6.58, 23.38], [2.33, 11.52, 23.38], [0.0, 9.87, 23.38], [2.33, 8.23, 23.38], [2.33, 9.76, 25.79], [9.28, 8.15, 25.54], [2.33, 6.74, 25.79], [0.0, 11.58, 25.75], [0.01, 6.8, 27.95], [2.33, 11.36, 28.09], [9.28, 9.66, 27.74], [2.3, 8.26, 28.27], [6.98, 3.53, 7.05], [4.66, 1.51, 7.28], [6.98, 12.94, 7.38], [4.66, 4.94, 6.95], [4.66, 13.04, 9.4], [6.98, 4.83, 9.54], [4.65, 3.37, 9.38], [6.98, 1.7, 9.37], [6.98, 3.29, 11.74], [4.65, 1.65, 11.74], [6.98, 0.0, 11.74], [4.65, 4.94, 11.74], [4.65, 6.58, 14.07], [6.98, 4.94, 14.07], [4.65, 3.29, 14.07], [6.98, 1.65, 14.07], [6.98, 3.29, 16.4], [4.65, 1.65, 16.4], [6.98, 0.0, 16.4], [4.65, 4.94, 16.4], [4.65, 0.0, 18.72], [6.98, 4.94, 18.72], [4.65, 3.29, 18.72], [6.98, 1.65, 18.72], [6.98, 3.29, 21.05], [4.65, 1.65, 21.05], [6.98, 0.0, 21.05], [4.65, 4.94, 21.05], [4.65, 0.0, 23.38], [6.98, 4.94, 23.38], [4.65, 3.29, 23.38], [6.98, 1.65, 23.38], [7.0, 3.2, 25.74], [4.68, 1.59, 25.53], [6.96, 0.06, 25.72], [4.64, 4.99, 25.75], [4.63, 0.18, 27.85], [6.98, 4.82, 27.9], [4.67, 3.08, 27.75], [6.98, 1.62, 28.16], [6.98, 10.11, 7.05], [4.66, 8.09, 7.28], [6.98, 6.36, 7.38], [4.66, 11.52, 6.95], [4.66, 6.46, 9.4], [6.98, 11.41, 9.54], [4.65, 9.95, 9.38], [6.98, 8.28, 9.37], [6.98, 9.87, 11.74], [4.65, 8.23, 11.74], [6.98, 6.58, 11.74], [4.65, 11.52, 11.74], [4.65, 13.17, 14.07], [6.98, 11.52, 14.07], [4.65, 9.87, 14.07], [6.98, 8.23, 14.07], [6.98, 9.87, 16.4], [4.65, 8.23, 16.4], [6.98, 6.58, 16.4], [4.65, 11.52, 16.4], [4.65, 6.58, 18.72], [6.98, 11.52, 18.72], [4.65, 9.87, 18.72], [6.98, 8.23, 18.72], [6.98, 9.87, 21.05], [4.65, 8.23, 21.05], [6.98, 6.58, 21.05], [4.65, 11.52, 21.05], [4.65, 6.58, 23.38], [6.98, 11.52, 23.38], [4.65, 9.87, 23.38], [6.98, 8.23, 23.38], [7.0, 9.78, 25.73], [4.72, 8.13, 25.63], [7.01, 6.6, 25.69], [4.65, 11.53, 25.72], [4.6, 6.8, 28.15], [6.95, 11.44, 27.87], [4.64, 9.68, 27.81], [6.96, 8.17, 28.1], [1.76, 11.77, 53.56], [7.32, 12.41, 52.3], [1.25, 1.54, 51.76], [0.06, 10.57, 52.13], [4.47, 0.52, 50.32], [1.29, 11.44, 49.87], [1.5, 1.71, 48.18], [7.71, 12.69, 48.18], [3.05, 12.69, 48.18], [1.5, 11.59, 46.22], [4.6, 0.62, 46.22], [7.71, 12.69, 44.26], [1.5, 1.71, 44.26], [9.26, 10.49, 44.26], [4.6, 0.62, 42.3], [1.5, 11.59, 42.3], [1.5, 1.71, 40.35], [7.71, 12.69, 40.35], [3.05, 12.69, 40.35], [1.5, 11.59, 38.39], [4.6, 0.62, 38.39], [7.71, 12.69, 36.43], [1.5, 1.71, 36.43], [9.26, 10.49, 36.43], [4.37, 0.42, 34.66], [1.36, 11.43, 34.17], [1.02, 1.38, 31.9], [7.48, 12.56, 32.9], [3.09, 12.67, 32.45], [4.84, 0.95, 31.2], [4.86, 7.38, 53.56], [1.12, 8.02, 52.3], [4.35, 10.32, 51.76], [3.17, 6.18, 52.13], [7.57, 9.3, 50.32], [4.39, 7.05, 49.87], [4.6, 10.49, 48.18], [1.5, 8.3, 48.18], [6.15, 8.3, 48.18], [4.6, 7.2, 46.22], [7.71, 9.39, 46.22], [1.5, 8.3, 44.26], [4.6, 10.49, 44.26], [3.05, 6.1, 44.26], [7.71, 9.39, 42.3], [4.6, 7.2, 42.3], [4.6, 10.49, 40.35], [1.5, 8.3, 40.35], [6.15, 8.3, 40.35], [4.6, 7.2, 38.39], [7.71, 9.39, 38.39], [1.5, 8.3, 36.43], [4.6, 10.49, 36.43], [3.05, 6.1, 36.43], [7.45, 9.27, 34.73], [4.46, 7.15, 34.23], [4.17, 10.11, 31.82], [1.29, 8.05, 32.94], [6.24, 8.38, 32.54], [8.07, 9.6, 31.24], [7.96, 2.99, 53.56], [4.22, 3.64, 52.3], [7.46, 5.93, 51.76], [6.27, 1.79, 52.13], [1.37, 4.91, 50.32], [7.49, 2.67, 49.87], [7.71, 6.1, 48.18], [4.6, 3.91, 48.18], [9.26, 3.91, 48.18], [7.71, 2.81, 46.22], [1.5, 5.01, 46.22], [4.6, 3.91, 44.26], [7.71, 6.1, 44.26], [6.15, 1.71, 44.26], [1.5, 5.01, 42.3], [7.71, 2.81, 42.3], [7.71, 6.1, 40.35], [4.6, 3.91, 40.35], [9.26, 3.91, 40.35], [7.71, 2.81, 38.39], [1.5, 5.01, 38.39], [4.6, 3.91, 36.43], [7.71, 6.1, 36.43], [6.15, 1.71, 36.43], [1.29, 4.85, 34.66], [7.58, 2.72, 34.2], [7.3, 5.88, 32.01], [4.41, 3.83, 32.95], [9.33, 3.97, 32.46], [1.83, 5.09, 31.09]], "largest_force_eV_per_A": 0.034}, "notes_on_the_results": {"warnings": ["Rb₃AuO's bare levels, and so the dipole, are those of its partly filled plane, and may be far from a real surface's. So may the line-up, where the crystals hardly bond."]}, "run_times": ["structure search with the learned potential PET-MAD and D3 (250 atoms): 218 s on 16 vCPUs (AMD EPYC).", "r²SCAN+rVV10 potentials and edges of a bulk crystal in our DFT code, 2 runs (4 to 5 atoms): 6 to 10 s each on 16 vCPUs (AMD EPYC, Intel Xeon).", "HSE06 band edges of a bulk crystal in our DFT code, 2 runs (4 to 5 atoms): 9 s each on 16 vCPUs (AMD EPYC).", "r²SCAN+rVV10 relaxation of a slab in our DFT code, 3 runs (90 to 250 atoms): 215 to 1,501 s each on 16 vCPUs (Intel Xeon).", "r²SCAN+rVV10 single point of a slab in our DFT code, 3 runs (90 to 250 atoms): 159 to 422 s each on 16 vCPUs (Intel Xeon)."]}